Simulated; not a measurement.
{"formula": "Rb4Ru2OCl10", "space_group": "I4/mmm", "property": "orbital make-up of the electronic states", "method": {"name": "r²SCAN+rVV10, with Löwdin's projections of the states", "program": "our DFT code", "known_error": "In our tests on 61 crystals, our DFT code and VASP agreed within 0.05 eV on a centre and 1 point on a share nine times in ten, but another choice of orbitals often changes a share by 10 to 60% of itself, and typically moves a centre by 0.1 eV, or by 0.3 for an early metal's d and 0.7 for a metal's p."}, "notes": ["Our DFT code projects the states on free atoms' orbitals, made orthogonal by Löwdin's method, and our own script averages over energy, so counts and shares are approximate.", "A shell's centre is the mean energy of the middle 80% of its filled states, over all its element's atoms, and its marks are the means around their 10% and 90% points. Its count includes its share of the bonds, so a formally empty shell has one too.", "What a shell has below the lowest energy that is counted, as in the 2s bands of N, O and F, is left out, so its count can be short.", "Energies are from the valence-band top, and states are counted down to −12 eV, or −17 for Rb 4p. A shell may have gaps between its marks, so its centre is a mean and needn't be a level. Weight in a distant band can pull a mark far out, and the centre too.", "The shares of the highest filled and the lowest empty state are means over any states that are degenerate with them. Those within 0.3 eV can differ, since a flatter band nearby can outweigh that state.", "The rest of the states lies in shells that aren't named, such as most elements' outer s, or in no orbital, as between the atoms. Most metals' empty p shells aren't projected on, so their neighbours' counts and shares take in part of that weight.", "These states are calculated without spin–orbit coupling, which would split Rb 4p."], "caution": "The crystal's structure or ground state is in some doubt; see the notes after the results.", "structure": {"cell": {"a": 7.265, "c": 17.068}, "sites": [["Rb", "4c", 0, 0.5, 0], ["Rb", "4d", 0, 0.5, 0.25], ["Ru", "4e", 0, 0, 0.105], ["O", "2a", 0, 0, 0], ["Cl", "4e", 0, 0, 0.2416], ["Cl", "16m", 0.2314, 0.2314, 0.1145]], "relaxed_in": "r²SCAN+rVV10", "starting_structure": "a guess, made by putting other elements into another crystal's structure, and relaxing or resizing it with learned potentials"}, "values": {"filled_shells": {"Rb 4p": {"electrons_per_atom": 6.0, "centre_eV": -9.22, "lower_mark_eV": -9.3, "upper_mark_eV": -9.1}, "Ru 4d": {"electrons_per_atom": 6.3, "centre_eV": -2.69, "lower_mark_eV": -6.0, "upper_mark_eV": -0.2}, "O 2p": {"electrons_per_atom": 4.5, "centre_eV": -6.05, "lower_mark_eV": -7.9, "upper_mark_eV": -2.7}, "Cl 3p": {"electrons_per_atom": 5.5, "centre_eV": -2.28, "lower_mark_eV": -4.0, "upper_mark_eV": -1.0}}, "shares_within_0.3_eV_of_the_valence_band_top_percent": {"Ru 4d": 61, "Cl 3p": 37, "the rest": 2}, "shares_within_0.3_eV_of_the_conduction_band_bottom_percent": {"Ru 4d": 61, "O 2p": 23, "Cl 3p": 14, "the rest": 2}, "shares_of_the_highest_filled_state_percent": {"Ru 4d": 58, "Cl 3p": 41, "the rest": 1}, "shares_of_the_lowest_empty_state_percent": {"Ru 4d": 61, "O 2p": 24, "Cl 3p": 12, "the rest": 3}}, "ground_state": {"method": "r²SCAN+rVV10", "program": "our DFT code", "energy_above_hull_meV_per_atom": 7, "magnetic_order": "none"}, "notes_on_the_results": {"notes": ["The highest energy at which Rb 4p holds most of the states is −9.04 eV, and the next band begins 1.10 eV above that.", "The remaining notes are on the crystal's structure and ground state.", "At its size, the gap in r²SCAN+rVV10 is typically 20 to 40% too narrow, by our tests, and can be under half the real one."]}, "run_times": {"this_property": ["Our DFT code, r²SCAN+rVV10 single point with density of states (17 atoms, 5×5×5 k-mesh, 9×9×9 k-mesh for the density of states): 25 s on 16 vCPUs (AMD EPYC)."]}}